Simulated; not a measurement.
{"material": "P4/nmm BaHfN₂(001) on F-43m ThNiSn(100)", "family": "junctions of semiconductors and insulators", "design": {"substrate": "ThNiSn", "film": "BaHfN2", "fit": 1}, "method": "One abrupt interface between two stoichiometric slabs in vacuum, at 0 K, with the film strained to the substrate. Each crystal was relaxed beforehand in r²SCAN+rVV10 in VASP. The learned potential PET-MAD ranked its faces and endings, and with D3 chose the arrangement, and but for a ferromagnet set the film's thinning and inner displacements and each slab's far face, which DFT holds as they are. r²SCAN+rVV10 in our DFT code (PAW, 480 eV, dipole correction) relaxed up to 6 Å on each side of the interface, and the same atoms of each slab alone, for up to three pairs of endings. The values are those of the pair with the highest work of separation less what its two cuts cost in the potential. Band edges are those of the unstrained bulk crystals in HSE06, plus any spin–orbit shift from r²SCAN in VASP, lined up by the atoms' potentials in each slab's middle, and followed to the interface along any field there.", "check_against_measurements": {"summary": "The valence offsets were compared with published measurements on 103 pairs, whatever face was measured, and the conduction offsets on 40, many of them derived from measured gaps. They were 0.91 and 0.93 eV off (root mean square). Half of the valence offsets were within 0.38 eV, but 19 missed by over 1 eV, and the worst by 3.9 eV. Sorted afterwards, those with a face that is said to be made neutral by a partly filled plane, or with a warning of a field, did no better than predicting no change, and those with a gap of over 6 eV were about 1.2 eV off. The work and the dipole are unchecked. About a fifth of the library was added after this comparison: most of its magnets, ordered alloys and semimetals, every crystal of over 24 atoms, and those with Pr, Nd or a noble gas.", "properties": {"valence offset": {"bar": "missed, with a mean error in a change of 0.92 eV, against a bar of 0.35 and 1.76 for predicting no change", "least_change_taken_as_resolved": "0.95 eV"}, "conduction offset": {"bar": "missed, with a mean error in a change of 0.70 eV, against a bar of 0.35 and 1.42 for predicting no change", "least_change_taken_as_resolved": "0.95 eV"}}}, "known_limit": "Our DFT code often warns that a k-mesh, which is shifted off Γ, lacks the crystal's symmetry. For 107 bulk crystals with that warning, the HSE06 gaps were within 0.1 eV of VASP's. Its effect on the slabs is untested.", "warnings": ["ThNiSn's bare levels, and so the dipole, are those of its partly filled plane, and may be far from a real surface's.", "Nothing tests whether the two crystals would react, or whether this interface could be grown. Other faces, endings or oxygen contents can give very different values."], "substrate": {"formula": "ThNiSn", "space_group": "F-43m", "lattice_lengths_A": [6.542, 6.542, 6.542], "face": "(100)", "cells_in_the_ending": 2, "outer_planes_before_relaxing": "Ni, Th₂Sn₂ at 1.6 Å", "hse06_gap_eV": 0.23, "spin_orbit_coupling_included": true, "bare_ionisation_energy_eV": 4.04, "bare_electron_affinity_eV": 3.8}, "film": {"formula": "BaHfN2", "space_group": "P4/nmm", "lattice_lengths_A": [4.123, 4.123, 8.356], "face": "(001)", "cells_in_the_ending": 1, "outer_planes_before_relaxing": "BaN, Hf at 2.2 Å, N₂ at 2.9 Å", "hse06_gap_eV": 2.14, "spin_orbit_coupling_included": true, "bare_ionisation_energy_eV": 2.57, "bare_electron_affinity_eV": 0.43}, "fit": "5 cells of BaHfN₂(001) on 4 of ThNiSn(100), with [2-10] along [01-1], in 85.6 Å² and 204 atoms; the film is strained by +0.4% and +0.4% in the plane and −0.2% along its normal", "values": {"valence_offset_eV": -0.95, "conduction_offset_eV": 0.96, "work_of_separation_J_per_m2": 1.1, "shortest_distance_across_A": 1.8, "interface_dipole_eV": -2.42, "alignment": "straddling (type I), with the lower conduction edge in ThNiSn and the higher valence edge in ThNiSn"}, "standard_errors": {}, "definitions": {"valence_offset_eV": "The film's valence edge less the substrate's.", "conduction_offset_eV": "The film's conduction edge less the substrate's.", "work_of_separation_J_per_m2": "The energy to part the interface into two relaxed slabs, with the film still strained.", "shortest_distance_across_A": "The shortest distance between an atom of the substrate and one of the film.", "interface_dipole_eV": "How far joining raises the film's levels against the substrate's, from where a common vacuum level puts them."}, "search": ["the learned potential PET-MAD, with D3's dispersion, relaxed 32 placings, and has a work of separation of 1.01 J/m² for this one", "ThNiSn(100) is made neutral by a partly filled outer plane, and ends, before relaxing and in 2 cells of its face, in Ni, Th₂Sn₂ at 1.6 Å", "BaHfN₂ ends, before relaxing and in one cell of its face, in BaN, Hf at 2.2 Å, N₂ at 2.9 Å"], "other_endings": [], "bonding": "shortest distance across 1.80 Å (N–Ni, the film's atom first); contacts within 1.17 times their covalent radii and 0.7 Å of both atoms' shortest: N–Ni 2.3 per nm² at 1.80 Å, Ba–Sn 4.7 per nm² at 3.57–4.02 Å, Ba–Th 2.3 per nm² at 3.65–3.67 Å", "structure": {"cell_A": [[0.0, 9.252, 0.0], [-9.252, 0.0, 0.0], [0.0, 0.0, 60.48]], "symbols": "Ni Th Sn Th Sn Ni Ni Th Sn Th Sn Ni Ni Th Sn Th Sn Ni Ni Th Sn Th Sn Ni Ni Th Sn Th Sn Ni Ni Th Sn Th Sn Ni Ni Th Sn Th Sn Ni Ni Th Sn Th Sn Ni Ni Th Sn Th Sn Ni Ni Th Sn Th Sn Ni Ni Th Sn Th Sn Ni Ni Th Sn Th Sn Ni Ni Th Sn Th Sn Ni Ni Th Sn Th Sn Ni Ba N Hf N N Hf N Ba Ba N Hf N N Hf N Ba Ba N Hf N N Hf N Ba Ba N Hf N N Hf N Ba Ba N Hf N N Hf N Ba Ba N Hf N N Hf N Ba Ba N Hf N N Hf N Ba Ba N Hf N N Hf N Ba Ba N Hf N N Hf N Ba Ba N Hf N N Hf N Ba Ba N Hf N N Hf N Ba Ba N Hf N N Hf N Ba Ba N Hf N N Hf N Ba Ba N Hf N N Hf N Ba Ba N Hf N N Hf N Ba", "substrate_atoms": 84, "positions_from_the_learned_potential_A": [[-2.31, 4.62, 6.86], [-4.66, 4.63, 8.0], [-2.31, 2.31, 7.92], [-9.21, 4.63, 8.0], [-6.94, 2.32, 7.92], [-9.25, 6.94, 9.59], [-9.25, 2.32, 9.59], [-6.94, 2.31, 11.22], [-9.25, 4.62, 11.24], [-2.31, 2.31, 11.22], [-4.63, 4.63, 11.24], [-2.31, 4.63, 12.85], [-6.94, 4.63, 12.85], [-4.63, 4.63, 14.49], [-6.94, 6.94, 14.49], [0.0, 4.63, 14.49], [-6.94, 2.31, 14.49], [0.0, 6.94, 16.12], [-9.25, 2.31, 16.12], [-2.31, 6.94, 17.76], [0.0, 4.63, 17.76], [-2.31, 2.31, 17.76], [0.0, 0.0, 17.76], [-2.31, 4.63, 19.39], [-6.94, 4.63, 19.39], [-4.63, 4.63, 21.03], [-2.31, 2.31, 21.03], [0.0, 4.63, 21.03], [-6.94, 2.31, 21.03], [-0.0, 6.94, 22.66], [-0.0, 2.31, 22.66], [-2.32, 6.93, 24.28], [-9.25, 4.61, 24.28], [-2.32, 2.31, 24.28], [-0.01, 0.01, 24.32], [-2.32, 4.62, 25.89], [-6.94, 4.62, 25.92], [-9.23, 0.16, 27.58], [-2.55, 2.27, 27.51], [-0.04, 4.37, 27.5], [-6.76, 2.33, 27.53], [-1.07, 2.65, 29.45], [-6.94, 9.25, 6.86], [-0.04, 0.0, 8.0], [-6.94, 6.94, 7.92], [-4.59, 0.0, 8.0], [-2.31, 6.95, 7.92], [-4.62, 2.32, 9.59], [-4.62, 6.94, 9.59], [-2.31, 6.94, 11.22], [-4.62, 9.25, 11.24], [-6.94, 6.94, 11.22], [-0.0, 9.25, 11.24], [-6.94, 0.0, 12.85], [-2.31, 0.0, 12.85], [0.0, 0.0, 14.49], [-2.31, 2.31, 14.49], [-4.63, 0.0, 14.49], [-2.31, 6.94, 14.49], [-4.63, 2.31, 16.12], [-4.63, 6.94, 16.12], [-6.94, 2.31, 17.76], [-4.63, 0.0, 17.76], [-6.94, 6.94, 17.76], [-4.63, 4.63, 17.76], [-6.94, 0.0, 19.39], [-2.31, 0.0, 19.39], [0.0, 0.0, 21.03], [-6.94, 6.94, 21.03], [-4.63, 0.0, 21.03], [-2.31, 6.94, 21.03], [-4.63, 2.31, 22.66], [-4.63, 6.94, 22.66], [-6.94, 2.3, 24.29], [-4.63, 9.23, 24.33], [-6.95, 6.94, 24.29], [-4.64, 4.63, 24.29], [-6.94, 0.0, 25.98], [-2.32, 9.25, 25.98], [-4.62, 4.87, 27.52], [-7.15, 6.91, 27.53], [-4.69, 9.09, 27.59], [-2.1, 6.97, 27.5], [-3.55, 6.5, 29.45], [-6.93, 4.57, 53.62], [-7.86, 1.79, 53.29], [-7.86, 1.8, 51.33], [-8.78, 3.65, 50.62], [-6.01, 2.72, 50.62], [-6.93, 4.58, 49.92], [-6.93, 4.58, 47.94], [-7.86, 1.8, 47.72], [-6.93, 4.58, 45.19], [-7.86, 1.8, 44.98], [-7.86, 1.8, 43.0], [-8.78, 3.65, 42.29], [-6.01, 2.73, 42.29], [-6.93, 4.58, 41.58], [-6.93, 4.58, 39.6], [-7.86, 1.8, 39.38], [-6.93, 4.58, 36.85], [-7.86, 1.8, 36.64], [-7.84, 1.8, 34.67], [-8.79, 3.65, 34.02], [-5.99, 2.7, 33.94], [-6.93, 4.58, 33.29], [-6.93, 4.57, 31.36], [-7.67, 1.87, 30.95], [-3.23, 6.42, 53.62], [-4.16, 3.64, 53.29], [-4.16, 3.65, 51.33], [-5.08, 5.5, 50.62], [-2.31, 4.57, 50.62], [-3.23, 6.43, 49.92], [-3.23, 6.43, 47.94], [-4.16, 3.65, 47.72], [-3.23, 6.43, 45.19], [-4.16, 3.65, 44.98], [-4.16, 3.65, 43.0], [-5.08, 5.5, 42.29], [-2.31, 4.58, 42.29], [-3.23, 6.43, 41.58], [-3.23, 6.43, 39.6], [-4.16, 3.65, 39.38], [-3.23, 6.43, 36.85], [-4.16, 3.65, 36.64], [-4.15, 3.63, 34.66], [-5.08, 5.49, 34.03], [-2.31, 4.57, 33.94], [-3.27, 6.4, 33.23], [-3.38, 6.33, 31.25], [-4.22, 3.48, 30.94], [-5.08, 0.87, 53.62], [-6.01, 7.35, 53.29], [-6.01, 7.35, 51.33], [-6.93, 9.2, 50.62], [-4.16, 8.27, 50.62], [-5.08, 0.88, 49.92], [-5.08, 0.88, 47.94], [-6.01, 7.35, 47.72], [-5.08, 0.88, 45.19], [-6.01, 7.35, 44.98], [-6.01, 7.35, 43.0], [-6.93, 9.2, 42.29], [-4.16, 8.28, 42.29], [-5.08, 0.88, 41.58], [-5.08, 0.88, 39.6], [-6.01, 7.35, 39.38], [-5.08, 0.88, 36.85], [-6.01, 7.35, 36.64], [-6.02, 7.35, 34.67], [-6.93, 9.2, 33.95], [-4.16, 8.25, 33.98], [-5.06, 0.83, 33.23], [-5.01, 0.8, 31.27], [-6.19, 7.28, 30.96], [-1.38, 2.72, 53.62], [-2.31, 9.2, 53.29], [-2.31, 9.2, 51.33], [-3.23, 1.8, 50.62], [-0.46, 0.87, 50.62], [-1.38, 2.73, 49.92], [-1.38, 2.73, 47.94], [-2.31, 9.2, 47.72], [-1.38, 2.73, 45.19], [-2.31, 9.2, 44.98], [-2.31, 9.2, 43.0], [-3.23, 1.8, 42.29], [-0.46, 0.88, 42.29], [-1.38, 2.73, 41.58], [-1.38, 2.73, 39.6], [-2.31, 9.2, 39.38], [-1.38, 2.73, 36.85], [-2.31, 9.2, 36.64], [-2.31, 9.2, 34.66], [-3.2, 1.8, 33.9], [-0.46, 0.9, 34.0], [-1.34, 2.75, 33.23], [-1.24, 2.81, 31.25], [-2.31, 9.2, 30.91], [-8.78, 8.28, 53.62], [-0.46, 5.5, 53.29], [-0.46, 5.5, 51.33], [-1.38, 7.35, 50.62], [-7.86, 6.42, 50.62], [-8.78, 8.28, 49.92], [-8.78, 8.28, 47.94], [-0.46, 5.5, 47.72], [-8.78, 8.28, 45.19], [-0.46, 5.5, 44.98], [-0.46, 5.5, 43.0], [-1.38, 7.35, 42.29], [-7.86, 6.43, 42.29], [-8.78, 8.28, 41.58], [-8.78, 8.28, 39.6], [-0.46, 5.5, 39.38], [-8.78, 8.28, 36.85], [-0.46, 5.5, 36.64], [-0.46, 5.52, 34.66], [-1.41, 7.35, 33.91], [-7.88, 6.45, 33.94], [-8.81, 8.32, 33.24], [-8.87, 8.35, 31.28], [-0.39, 5.67, 30.96]], "relaxed_positions_A": [[-2.31, 4.62, 6.86], [-4.66, 4.63, 8.0], [-2.31, 2.31, 7.92], [-9.21, 4.63, 8.0], [-6.94, 2.32, 7.92], [-9.25, 6.94, 9.59], [-9.25, 2.32, 9.59], [-6.94, 2.31, 11.22], [-9.25, 4.62, 11.24], [-2.31, 2.31, 11.22], [-4.63, 4.63, 11.24], [-2.31, 4.63, 12.85], [-6.94, 4.63, 12.85], [-4.63, 4.63, 14.49], [-6.94, 6.94, 14.49], [0.0, 4.63, 14.49], [-6.94, 2.31, 14.49], [0.0, 6.94, 16.12], [-9.25, 2.31, 16.12], [-2.31, 6.94, 17.76], [0.0, 4.63, 17.76], [-2.31, 2.31, 17.76], [0.0, 0.0, 17.76], [-2.31, 4.63, 19.39], [-6.94, 4.63, 19.39], [-4.63, 4.63, 21.03], [-2.31, 2.31, 21.03], [0.0, 4.63, 21.03], [-6.94, 2.31, 21.03], [0.0, 6.94, 22.66], [0.0, 2.31, 22.66], [-2.32, 6.94, 24.27], [-9.25, 4.63, 24.3], [-2.31, 2.3, 24.27], [-0.0, -0.0, 24.36], [-2.31, 4.62, 25.86], [-6.94, 4.62, 25.88], [-9.23, 0.15, 27.67], [-2.56, 2.29, 27.47], [-0.03, 4.35, 27.53], [-6.77, 2.32, 27.5], [-1.09, 2.63, 29.42], [-6.94, 9.25, 6.86], [-0.04, 0.0, 8.0], [-6.94, 6.94, 7.92], [-4.59, 0.0, 8.0], [-2.31, 6.95, 7.92], [-4.62, 2.32, 9.59], [-4.62, 6.94, 9.59], [-2.31, 6.94, 11.22], [-4.62, 9.25, 11.24], [-6.94, 6.94, 11.22], [-0.0, 9.25, 11.24], [-6.94, 0.0, 12.85], [-2.31, 0.0, 12.85], [0.0, 0.0, 14.49], [-2.31, 2.31, 14.49], [-4.63, 0.0, 14.49], [-2.31, 6.94, 14.49], [-4.63, 2.31, 16.12], [-4.63, 6.94, 16.12], [-6.94, 2.31, 17.76], [-4.63, 0.0, 17.76], [-6.94, 6.94, 17.76], [-4.63, 4.63, 17.76], [-6.94, 0.0, 19.39], [-2.31, 0.0, 19.39], [0.0, 0.0, 21.03], [-6.94, 6.94, 21.03], [-4.63, 0.0, 21.03], [-2.31, 6.94, 21.03], [-4.63, 2.31, 22.66], [-4.63, 6.94, 22.66], [-6.95, 2.31, 24.28], [-4.63, 9.25, 24.36], [-6.93, 6.94, 24.28], [-4.63, 4.62, 24.3], [-6.94, -0.0, 25.94], [-2.32, 9.25, 25.97], [-4.6, 4.89, 27.54], [-7.11, 6.93, 27.5], [-4.66, 9.1, 27.68], [-2.08, 6.96, 27.48], [-3.52, 6.54, 29.43], [-6.93, 4.57, 53.57], [-7.86, 1.79, 53.24], [-7.86, 1.8, 51.28], [-8.78, 3.65, 50.56], [-6.0, 2.72, 50.56], [-6.93, 4.58, 49.86], [-6.93, 4.58, 47.88], [-7.86, 1.8, 47.67], [-6.93, 4.58, 45.14], [-7.85, 1.8, 44.92], [-7.86, 1.8, 42.94], [-8.78, 3.65, 42.23], [-6.01, 2.73, 42.24], [-6.93, 4.58, 41.52], [-6.93, 4.58, 39.54], [-7.86, 1.8, 39.33], [-6.93, 4.58, 36.8], [-7.85, 1.8, 36.58], [-7.84, 1.8, 34.61], [-8.78, 3.65, 33.97], [-5.99, 2.71, 33.88], [-6.93, 4.58, 33.24], [-6.93, 4.58, 31.3], [-7.66, 1.89, 30.94], [-3.22, 6.42, 53.57], [-4.15, 3.64, 53.24], [-4.15, 3.65, 51.28], [-5.08, 5.5, 50.56], [-2.3, 4.57, 50.56], [-3.23, 6.43, 49.86], [-3.23, 6.43, 47.88], [-4.15, 3.65, 47.67], [-3.23, 6.43, 45.14], [-4.15, 3.65, 44.92], [-4.16, 3.65, 42.94], [-5.08, 5.5, 42.23], [-2.3, 4.58, 42.24], [-3.23, 6.43, 41.52], [-3.23, 6.43, 39.54], [-4.15, 3.65, 39.33], [-3.23, 6.43, 36.8], [-4.15, 3.65, 36.58], [-4.15, 3.63, 34.61], [-5.07, 5.5, 33.97], [-2.3, 4.58, 33.9], [-3.27, 6.4, 33.19], [-3.37, 6.33, 31.21], [-4.19, 3.47, 30.9], [-5.07, 0.87, 53.57], [-6.0, 7.35, 53.24], [-6.0, 7.35, 51.28], [-6.93, 9.2, 50.56], [-4.15, 8.27, 50.56], [-5.08, 0.88, 49.86], [-5.08, 0.88, 47.88], [-6.0, 7.35, 47.67], [-5.08, 0.88, 45.14], [-6.0, 7.35, 44.92], [-6.01, 7.35, 42.94], [-6.93, 9.2, 42.23], [-4.16, 8.28, 42.24], [-5.08, 0.88, 41.52], [-5.08, 0.88, 39.54], [-6.0, 7.35, 39.33], [-5.08, 0.88, 36.8], [-6.0, 7.35, 36.58], [-6.02, 7.36, 34.62], [-6.93, 9.2, 33.89], [-4.15, 8.26, 33.92], [-5.06, 0.83, 33.17], [-5.0, 0.79, 31.21], [-6.2, 7.28, 30.94], [-1.37, 2.72, 53.57], [-2.3, 9.2, 53.24], [-2.3, 9.2, 51.28], [-3.23, 1.8, 50.56], [-0.45, 0.87, 50.56], [-1.38, 2.73, 49.86], [-1.38, 2.73, 47.88], [-2.3, 9.2, 47.67], [-1.38, 2.73, 45.14], [-2.3, 9.2, 44.92], [-2.3, 9.2, 42.94], [-3.23, 1.8, 42.23], [-0.45, 0.88, 42.24], [-1.38, 2.73, 41.52], [-1.38, 2.73, 39.54], [-2.3, 9.2, 39.33], [-1.38, 2.73, 36.8], [-2.3, 9.2, 36.58], [-2.3, 9.2, 34.61], [-3.21, 1.8, 33.86], [-0.46, 0.9, 33.93], [-1.34, 2.75, 33.19], [-1.24, 2.81, 31.21], [-2.3, 9.2, 30.93], [-8.78, 8.28, 53.57], [-0.45, 5.5, 53.24], [-0.45, 5.5, 51.28], [-1.38, 7.35, 50.56], [-7.86, 6.42, 50.56], [-8.78, 8.28, 49.86], [-8.78, 8.28, 47.88], [-0.45, 5.5, 47.67], [-8.78, 8.28, 45.14], [-0.45, 5.5, 44.92], [-0.45, 5.5, 42.94], [-1.38, 7.35, 42.23], [-7.86, 6.43, 42.24], [-8.78, 8.28, 41.52], [-8.78, 8.28, 39.54], [-0.45, 5.5, 39.33], [-8.78, 8.28, 36.8], [-0.45, 5.5, 36.58], [-0.46, 5.52, 34.61], [-1.4, 7.35, 33.86], [-7.87, 6.45, 33.89], [-8.8, 8.33, 33.18], [-8.86, 8.36, 31.23], [-0.41, 5.69, 30.91]], "largest_force_eV_per_A": 0.042}, "run_times": ["structure search with the learned potential PET-MAD and D3 (204 atoms): 497 s on 16 vCPUs (AMD EPYC).", "r²SCAN+rVV10 potentials and edges of a bulk crystal in our DFT code, 2 runs (3 to 8 atoms): 6 s each on 16 vCPUs (AMD EPYC).", "HSE06 band edges of a bulk crystal in our DFT code, 2 runs (3 to 8 atoms): 8 to 14 s each on 16 vCPUs (AMD EPYC, Intel Xeon).", "r²SCAN+rVV10 relaxation of a slab in our DFT code, 3 runs (84 to 204 atoms): 141 to 1,879 s each on 16 vCPUs (AMD EPYC, Intel Xeon).", "r²SCAN+rVV10 single point of a slab in our DFT code, 3 runs (84 to 204 atoms): 33 to 739 s each on 16 vCPUs (AMD EPYC, Intel Xeon)."]}